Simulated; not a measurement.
{"material": "I4/mmm ZrH₂(101) on P-3m1 HfSe₂(0001)", "family": "metals on semiconductors and insulators", "design": {"substrate": "HfSe2", "film": "ZrH2", "fit": 1}, "method": "One abrupt interface between two stoichiometric slabs in vacuum, at 0 K, with the film strained to the substrate. Indices are on the axes of each space group's standard setting. Each crystal was relaxed beforehand in r²SCAN+rVV10 in VASP. The learned potential PET-MAD ranked its faces and endings, and with D3 chose the arrangement, and but for magnetic metals and some other magnets set the film's thinning and inner displacements and each slab's far face, which DFT holds as they are. r²SCAN+rVV10 in our DFT code (PAW, 480 eV, dipole correction) relaxed up to 6 Å on each side of the interface, and the same atoms of each slab alone, for up to three pairs of endings. The values are those of the pair with the highest work of separation less the cost of its two cuts, which is the potential's less what the bare slabs gain in DFT. Band edges are those of the unstrained bulk crystals in HSE06, plus any spin–orbit shift from r²SCAN in VASP, lined up by the atoms' potentials in each slab's middle, and followed to the interface along any field there.", "check_against_measurements": {"summary": "The barriers were compared with published measurements on 249 pairs, whatever face was measured and with a pair's two barriers related by its measured gap, and were 0.45 eV off for electrons and 0.53 for holes (root mean square), with the largest misses on wide gaps. Their differences between two substrates under one metal beat predicting none, though for electrons only narrowly without the gaps of over 5 eV, but those between two metals on one substrate didn't: they were 0.44 eV off against 0.38, though 70% of those measured at 0.2 eV or more had the right sign. The works were compared with those of 62 pairs, mostly from liquid drops on ceramics or glass and then raised by 28% (the median by which the solid metals' calculated surface energies exceed their liquids' measured surface tensions), and were 0.76 J/m² too high on average, most of all on nitrides, SiC and diamond, and their differences were worse than predicting none (1.04 against 0.54 J/m²). The dipole is unchecked. Where two metals' barriers were calculated to differ by 0.65 eV or more, the measured difference was typically a third of that, so a ranking of metals is the calculation's, and may not hold in real contacts. The 25 electron barriers that were calculated at 0.6 eV or less, with 1.5 eV or more for holes, were 0.5 eV too low on average. About a fifth of the library was added after this comparison: most of its magnets, ordered alloys and semimetals, every crystal of over 24 atoms, and those with Pr, Nd or a noble gas. Eleven electron barriers with those metals, seven of them Cr's, were then 0.77 eV off, or 0.43 without Cr on BN, which was 2.2 eV too low. Three more were stopped unfinished.", "properties": {"electron barrier": {"bar": "missed, with an error in a change of substrate of 0.63 eV, against a bar of 0.40 and 1.31 for predicting no change", "least_change_taken_as_resolved": "0.65 eV"}, "hole barrier": {"bar": "missed, with an error in a change of substrate of 0.80 eV, against a bar of 0.40 and 1.71 for predicting no change", "least_change_taken_as_resolved": "0.8 eV"}}, "failed": {"a barrier's change between two metals on one substrate": "an error of 0.44 eV, against a bar of 0.40 and 0.38 for predicting no change", "work of separation": "an error in a change of 1.04 J/m², against a bar of 0.45 and 0.54 for predicting no change"}}, "known_limit": "Against measurements of liquid metals on crystals with a gap, this method's works of separation did worse than predicting no change. They are those of ideal, clean faces, and can be many times the measured ones, above all on diamond, SiC and nitrides.", "warnings": ["Nothing tests how far the two crystals would react in time, or whether this interface could be grown. Other faces, endings or oxygen contents can give very different values."], "caution": "Some of these results are doubtful; see the notes after them.", "substrate": {"formula": "HfSe2", "space_group": "P-3m1", "lattice_lengths_A": [3.755, 3.755, 6.19], "face": "(0001)", "cells_in_the_ending": 1, "outer_planes_before_relaxing": "Se, Hf at 1.6 Å", "on_the_relaxed_bare_face": "each element's outermost atom lies at a depth of 0.0 Å for Se and 1.5 Å for Hf", "hse06_gap_eV": 1.0, "r2scan_rvv10_gap_without_spin_orbit_coupling_eV": 0.78, "spin_orbit_coupling_included": true, "bare_ionisation_energy_eV": 5.86, "bare_electron_affinity_eV": 4.87}, "film": {"formula": "ZrH2", "space_group": "I4/mmm", "lattice_lengths_A": [3.508, 3.508, 4.443], "face": "(101)", "cells_in_the_ending": 1, "outer_planes_before_relaxing": "H, Zr at 0.7 Å, H at 1.4 Å, H at 2.8 Å", "on_the_relaxed_bare_face": "each element's outermost atom lies at a depth of 0.0 Å for H and 0.9 Å for Zr", "note": "The lattice lengths are the unstrained crystal's, and the bare levels the strained film's.", "bare_work_function_eV": 3.84}, "fit": "10 cells of ZrH₂(101) on 8 of HfSe₂(0001), with [11-1] along [1-100], in 97.7 Å² and 216 atoms; the film is strained by +2.1% and −3.7% in the plane and +0.6% along its normal", "values": {"electron_barrier_eV": 0.17, "hole_barrier_eV": 0.83, "work_of_separation_J_per_m2": 0.67, "shortest_distance_across_A": 2.54, "interface_dipole_eV": -1.19}, "standard_errors": {"electron_barrier_eV": 0.2, "hole_barrier_eV": 0.2, "interface_dipole_eV": 0.2}, "definitions": {"electron_barrier_eV": "The substrate's conduction edge less the Fermi level.", "hole_barrier_eV": "The Fermi level less the substrate's valence edge.", "work_of_separation_J_per_m2": "The energy to part the interface into two relaxed slabs, with the film still strained.", "shortest_distance_across_A": "The shortest distance between an atom of the substrate and one of the film.", "interface_dipole_eV": "How far joining raises the film's levels against the substrate's, from where a common vacuum level puts them.", "standard_errors": "Rough allowances for tied endings, a field in a slab, charge in r²SCAN's bands or a semimetal's gap on the k-mesh. They aren't statistical, and leave out the method's own error."}, "search": ["the learned potential PET-MAD, with D3's dispersion, relaxed 32 placings, and has a work of separation of 0.85 J/m² for this one", "HfSe₂ ends, before relaxing and in one cell of its face, in Se, Hf at 1.6 Å", "ZrH₂ ends, before relaxing and in one cell of its face, in H, Zr at 0.7 Å, H at 1.4 Å, H at 2.8 Å"], "other_endings": [], "bonding": "shortest distance across 2.54 Å (H–Se, the film's atom first); contacts within 1.17 times their covalent radii and 0.7 Å of both atoms' shortest: Zr–Se 7.2 per nm² at 2.95–3.20 Å", "structure": {"cell_A": [[0.0, 6.503, 0.0], [-15.019, 0.0, 0.0], [0.0, 0.0, 48.0]], "symbols": "Se Hf Se Se Hf Se Se Hf Se Se Hf Se Se Hf Se Se Hf Se Se Hf Se Se Hf Se Se Hf Se Se Hf Se Se Hf Se Se Hf Se Se Hf Se Se Hf Se Se Hf Se Se Hf Se Se Hf Se Se Hf Se Se Hf Se Se Hf Se Se Hf Se Se Hf Se Se Hf Se Se Hf Se Se Hf Se Se Hf Se Se Hf Se Se Hf Se Se Hf Se Se Hf Se Se Hf Se Se Hf Se H Zr H H Zr H H Zr H H Zr H H Zr H H Zr H H Zr H H Zr H H Zr H H Zr H H Zr H H Zr H H Zr H H Zr H H Zr H H Zr H H Zr H H Zr H H Zr H H Zr H H Zr H H Zr H H Zr H H Zr H H Zr H H Zr H H Zr H H Zr H H Zr H H Zr H H Zr H H Zr H H Zr H H Zr H H Zr H H Zr H H Zr H H Zr H H Zr H H Zr H", "substrate_atoms": 96, "positions_from_the_learned_potential_A": [[-9.39, 1.08, 7.08], [-11.27, 6.5, 8.64], [-11.27, 2.17, 10.19], [-9.39, 1.08, 13.29], [-11.26, -0.0, 14.85], [-11.26, 2.17, 16.4], [-9.39, 1.08, 19.48], [-11.26, -0.0, 21.04], [-11.26, 2.17, 22.59], [-9.42, 1.05, 25.64], [-11.26, 6.5, 27.24], [-11.27, 2.19, 28.83], [-11.27, 4.33, 7.08], [-13.15, 3.25, 8.64], [-13.14, 5.42, 10.19], [-11.26, 4.34, 13.29], [-13.14, 3.25, 14.85], [-13.14, 5.42, 16.4], [-11.26, 4.34, 19.48], [-13.14, 3.25, 21.04], [-13.14, 5.42, 22.59], [-11.26, 4.35, 25.69], [-13.14, 3.24, 27.17], [-13.19, 5.41, 28.8], [-5.63, 1.08, 7.08], [-7.51, 6.5, 8.64], [-7.51, 2.17, 10.19], [-5.63, 1.08, 13.29], [-7.51, -0.0, 14.85], [-7.51, 2.17, 16.4], [-5.63, 1.08, 19.48], [-7.51, -0.0, 21.04], [-7.51, 2.17, 22.59], [-5.63, 1.09, 25.62], [-7.5, 6.48, 27.11], [-7.54, 2.08, 28.77], [-7.51, 4.33, 7.08], [-9.39, 3.25, 8.64], [-9.39, 5.42, 10.19], [-7.51, 4.34, 13.29], [-9.39, 3.25, 14.85], [-9.39, 5.42, 16.4], [-7.51, 4.34, 19.48], [-9.39, 3.25, 21.04], [-9.39, 5.42, 22.59], [-7.51, 4.29, 25.62], [-9.38, 3.21, 27.16], [-9.3, 5.36, 28.76], [-1.88, 1.08, 7.08], [-3.76, 6.5, 8.64], [-3.76, 2.17, 10.19], [-1.88, 1.08, 13.29], [-3.75, -0.0, 14.85], [-3.75, 2.17, 16.4], [-1.88, 1.08, 19.48], [-3.75, -0.0, 21.04], [-3.75, 2.17, 22.59], [-1.87, 1.06, 25.66], [-3.77, 6.49, 27.15], [-3.78, 2.19, 28.74], [-3.76, 4.33, 7.08], [-5.64, 3.25, 8.64], [-5.63, 5.42, 10.19], [-3.75, 4.34, 13.29], [-5.63, 3.25, 14.85], [-5.63, 5.42, 16.4], [-3.75, 4.34, 19.48], [-5.63, 3.25, 21.04], [-5.63, 5.42, 22.59], [-3.77, 4.33, 25.63], [-5.64, 3.24, 27.16], [-5.63, 5.44, 28.78], [-13.14, 1.08, 7.08], [-0.0, 6.5, 8.64], [-0.0, 2.17, 10.19], [-13.14, 1.08, 13.29], [0.0, 0.0, 14.85], [-0.0, 2.17, 16.4], [-13.14, 1.08, 19.48], [0.0, 0.0, 21.04], [-0.0, 2.17, 22.59], [-13.12, 1.05, 25.68], [-0.01, 6.48, 27.17], [-14.98, 2.14, 28.78], [-0.0, 4.33, 7.08], [-1.88, 3.25, 8.64], [-1.88, 5.42, 10.19], [-0.0, 4.34, 13.29], [-1.88, 3.25, 14.85], [-1.88, 5.42, 16.4], [-0.0, 4.34, 19.48], [-1.88, 3.25, 21.04], [-1.88, 5.42, 22.59], [-0.0, 4.32, 25.64], [-1.89, 3.25, 27.15], [-1.93, 5.37, 28.78], [-3.65, 1.98, 40.92], [-2.61, 3.55, 40.03], [-4.54, 0.62, 39.37], [-2.48, 3.75, 38.01], [-4.41, 0.81, 37.23], [-3.35, 2.42, 36.54], [-4.3, 0.97, 35.18], [-3.23, 2.59, 34.5], [-2.17, 4.18, 33.75], [-3.13, 2.72, 32.4], [-5.04, 2.95, 31.67], [-4.02, 1.24, 31.15], [-0.65, 3.28, 40.92], [-14.63, 4.85, 40.03], [-1.54, 1.92, 39.37], [-14.49, 5.05, 38.01], [-1.41, 2.11, 37.23], [-0.34, 3.72, 36.54], [-1.29, 2.28, 35.19], [-0.22, 3.88, 34.49], [-14.17, 5.48, 33.74], [-0.12, 4.01, 32.38], [-2.06, 4.37, 31.7], [-1.1, 2.65, 31.12], [-3.65, 5.23, 40.92], [-2.61, 0.29, 40.03], [-4.54, 3.87, 39.37], [-2.48, 0.49, 38.01], [-4.41, 4.06, 37.23], [-3.35, 5.67, 36.54], [-4.3, 4.22, 35.18], [-3.24, 5.83, 34.5], [-2.16, 0.93, 33.79], [-3.17, 5.95, 32.4], [-5.12, 6.17, 31.64], [-4.0, 4.54, 30.97], [-0.65, 0.03, 40.92], [-14.63, 1.59, 40.03], [-1.54, 5.17, 39.37], [-14.49, 1.79, 38.01], [-1.41, 5.36, 37.23], [-0.34, 0.46, 36.54], [-1.29, 5.52, 35.18], [-0.21, 0.63, 34.5], [-14.18, 2.23, 33.73], [-0.12, 0.72, 32.41], [-2.07, 1.04, 31.79], [-0.95, 5.93, 31.15], [-12.66, 1.33, 40.92], [-11.62, 2.9, 40.03], [-13.55, 6.47, 39.37], [-11.49, 3.1, 38.01], [-13.42, 0.16, 37.23], [-12.36, 1.76, 36.54], [-13.3, 0.32, 35.19], [-12.24, 1.93, 34.5], [-11.18, 3.52, 33.75], [-12.19, 2.02, 32.39], [-14.16, 2.32, 31.66], [-13.04, 0.7, 30.99], [-9.66, 2.63, 40.92], [-8.62, 4.2, 40.03], [-10.55, 1.27, 39.37], [-8.49, 4.4, 38.01], [-10.42, 1.46, 37.23], [-9.35, 3.07, 36.54], [-10.3, 1.62, 35.18], [-9.23, 3.23, 34.49], [-8.17, 4.83, 33.73], [-9.13, 3.34, 32.39], [-11.09, 3.57, 31.71], [-9.96, 1.95, 31.11], [-6.65, 3.93, 40.92], [-5.62, 5.5, 40.03], [-7.55, 2.57, 39.37], [-5.48, 5.7, 38.01], [-7.41, 2.76, 37.23], [-6.35, 4.37, 36.54], [-7.29, 2.92, 35.18], [-6.23, 4.53, 34.48], [-5.17, 6.12, 33.72], [-6.17, 4.61, 32.37], [-8.13, 4.96, 31.68], [-7.01, 3.34, 31.05], [-12.66, 4.58, 40.92], [-11.62, 6.15, 40.03], [-13.55, 3.22, 39.37], [-11.49, 6.35, 38.01], [-13.42, 3.41, 37.23], [-12.36, 5.02, 36.54], [-13.31, 3.57, 35.18], [-12.24, 5.18, 34.5], [-11.17, 0.27, 33.75], [-12.13, 5.27, 32.39], [-14.03, 5.57, 31.67], [-13.03, 3.86, 31.04], [-9.66, 5.88, 40.92], [-8.62, 0.94, 40.03], [-10.55, 4.52, 39.37], [-8.49, 1.14, 38.01], [-10.42, 4.71, 37.23], [-9.35, 6.32, 36.54], [-10.3, 4.88, 35.18], [-9.23, 6.49, 34.49], [-8.16, 1.58, 33.74], [-9.14, 0.13, 32.38], [-11.09, 0.41, 31.72], [-10.1, 5.21, 31.18], [-6.65, 0.68, 40.92], [-5.62, 2.24, 40.03], [-7.55, 5.82, 39.37], [-5.48, 2.45, 38.01], [-7.41, 6.01, 37.23], [-6.35, 1.11, 36.54], [-7.29, 6.17, 35.18], [-6.23, 1.28, 34.48], [-5.17, 2.88, 33.72], [-6.12, 1.36, 32.37], [-8.02, 1.73, 31.67], [-7.07, 0.03, 30.99]], "relaxed_positions_A": [[-9.39, 1.08, 7.08], [-11.27, 6.5, 8.64], [-11.27, 2.17, 10.19], [-9.39, 1.08, 13.29], [-11.26, 0.0, 14.85], [-11.26, 2.17, 16.4], [-9.39, 1.08, 19.48], [-11.26, 0.0, 21.04], [-11.26, 2.17, 22.59], [-9.41, 1.09, 25.65], [-11.24, 6.53, 27.28], [-11.3, 2.22, 28.85], [-11.27, 4.33, 7.08], [-13.15, 3.25, 8.64], [-13.14, 5.42, 10.19], [-11.26, 4.34, 13.29], [-13.14, 3.25, 14.85], [-13.14, 5.42, 16.4], [-11.26, 4.34, 19.48], [-13.14, 3.25, 21.04], [-13.14, 5.42, 22.59], [-11.24, 4.38, 25.69], [-13.14, 3.26, 27.14], [-13.18, 5.4, 28.8], [-5.63, 1.08, 7.08], [-7.51, 6.5, 8.64], [-7.51, 2.17, 10.19], [-5.63, 1.08, 13.29], [-7.51, 0.0, 14.85], [-7.51, 2.17, 16.4], [-5.63, 1.08, 19.48], [-7.51, 0.0, 21.04], [-7.51, 2.17, 22.59], [-5.6, 1.1, 25.62], [-7.48, 6.5, 27.08], [-7.52, 2.08, 28.77], [-7.51, 4.33, 7.08], [-9.39, 3.25, 8.64], [-9.39, 5.42, 10.19], [-7.51, 4.34, 13.29], [-9.39, 3.25, 14.85], [-9.39, 5.42, 16.4], [-7.51, 4.34, 19.48], [-9.39, 3.25, 21.04], [-9.39, 5.42, 22.59], [-7.5, 4.28, 25.64], [-9.38, 3.25, 27.21], [-9.26, 5.44, 28.77], [-1.88, 1.08, 7.08], [-3.76, 6.5, 8.64], [-3.76, 2.17, 10.19], [-1.88, 1.08, 13.29], [-3.75, 0.0, 14.85], [-3.75, 2.17, 16.4], [-1.88, 1.08, 19.48], [-3.75, 0.0, 21.04], [-3.75, 2.17, 22.59], [-1.86, 1.07, 25.66], [-3.76, 6.51, 27.19], [-3.75, 2.21, 28.78], [-3.76, 4.33, 7.08], [-5.64, 3.25, 8.64], [-5.63, 5.42, 10.19], [-3.75, 4.34, 13.29], [-5.63, 3.25, 14.85], [-5.63, 5.42, 16.4], [-3.75, 4.34, 19.48], [-5.63, 3.25, 21.04], [-5.63, 5.42, 22.59], [-3.75, 4.35, 25.65], [-5.62, 3.26, 27.2], [-5.63, 5.45, 28.8], [-13.14, 1.08, 7.08], [-0.0, 6.5, 8.64], [-0.0, 2.17, 10.19], [-13.14, 1.08, 13.29], [0.0, 0.0, 14.85], [0.0, 2.17, 16.4], [-13.14, 1.08, 19.48], [0.0, 0.0, 21.04], [0.0, 2.17, 22.59], [-13.11, 1.06, 25.67], [0.01, 6.48, 27.19], [-14.96, 2.17, 28.78], [-0.0, 4.33, 7.08], [-1.88, 3.25, 8.64], [-1.88, 5.42, 10.19], [0.0, 4.34, 13.29], [-1.88, 3.25, 14.85], [-1.88, 5.42, 16.4], [0.0, 4.34, 19.48], [-1.88, 3.25, 21.04], [-1.88, 5.42, 22.59], [0.01, 4.33, 25.62], [-1.87, 3.26, 27.16], [-1.89, 5.37, 28.78], [-3.69, 1.9, 40.92], [-2.65, 3.47, 40.04], [-4.58, 0.54, 39.37], [-2.52, 3.67, 38.01], [-4.45, 0.73, 37.24], [-3.38, 2.34, 36.54], [-4.3, 0.95, 35.18], [-3.23, 2.59, 34.51], [-2.17, 4.18, 33.74], [-3.13, 2.74, 32.41], [-5.06, 2.96, 31.7], [-4.01, 1.26, 31.16], [-0.68, 3.2, 40.92], [-14.67, 4.77, 40.04], [-1.58, 1.84, 39.37], [-14.53, 4.97, 38.01], [-1.44, 2.04, 37.24], [-0.38, 3.64, 36.54], [-1.3, 2.25, 35.19], [-0.23, 3.86, 34.47], [-14.18, 5.46, 33.74], [-0.14, 4.01, 32.37], [-2.06, 4.36, 31.67], [-1.12, 2.63, 31.09], [-3.69, 5.16, 40.92], [-2.65, 0.22, 40.04], [-4.58, 3.8, 39.37], [-2.52, 0.42, 38.01], [-4.45, 3.99, 37.24], [-3.38, 5.59, 36.54], [-4.32, 4.2, 35.18], [-3.24, 5.81, 34.49], [-2.17, 0.92, 33.82], [-3.17, 5.94, 32.4], [-5.11, 6.2, 31.65], [-4.01, 4.55, 30.99], [-0.68, -0.05, 40.92], [-14.67, 1.52, 40.04], [-1.58, 5.1, 39.37], [-14.53, 1.72, 38.01], [-1.44, 5.29, 37.24], [-0.38, 0.39, 36.54], [-1.3, 5.5, 35.19], [-0.21, 0.62, 34.5], [-14.18, 2.22, 33.73], [-0.11, 0.73, 32.41], [-2.08, 1.05, 31.83], [-0.98, 5.96, 31.14], [-12.7, 1.25, 40.92], [-11.66, 2.82, 40.04], [-13.59, 6.4, 39.37], [-11.53, 3.02, 38.01], [-13.46, 0.08, 37.24], [-12.39, 1.69, 36.54], [-13.31, 0.3, 35.18], [-12.25, 1.91, 34.49], [-11.18, 3.51, 33.76], [-12.2, 2.03, 32.39], [-14.16, 2.35, 31.65], [-13.04, 0.7, 31.01], [-9.7, 2.55, 40.92], [-8.66, 4.12, 40.04], [-10.59, 1.19, 39.37], [-8.52, 4.32, 38.01], [-10.46, 1.38, 37.24], [-9.39, 2.99, 36.54], [-10.31, 1.6, 35.19], [-9.23, 3.22, 34.49], [-8.18, 4.82, 33.75], [-9.13, 3.34, 32.4], [-11.08, 3.59, 31.73], [-9.98, 1.95, 31.11], [-6.69, 3.86, 40.92], [-5.65, 5.42, 40.04], [-7.58, 2.5, 39.37], [-5.52, 5.62, 38.01], [-7.45, 2.69, 37.24], [-6.39, 4.29, 36.54], [-7.3, 2.9, 35.18], [-6.24, 4.52, 34.48], [-5.18, 6.11, 33.73], [-6.17, 4.62, 32.39], [-8.15, 4.97, 31.7], [-7.01, 3.35, 31.05], [-12.7, 4.51, 40.92], [-11.66, 6.07, 40.04], [-13.59, 3.15, 39.37], [-11.53, 6.27, 38.01], [-13.46, 3.34, 37.24], [-12.39, 4.94, 36.54], [-13.32, 3.55, 35.18], [-12.25, 5.17, 34.49], [-11.18, 0.26, 33.76], [-12.13, 5.27, 32.4], [-14.05, 5.58, 31.66], [-13.02, 3.87, 31.04], [-9.7, 5.81, 40.92], [-8.66, 0.87, 40.04], [-10.59, 4.45, 39.37], [-8.52, 1.07, 38.01], [-10.46, 4.64, 37.24], [-9.39, 6.24, 36.54], [-10.31, 4.85, 35.19], [-9.23, 6.48, 34.49], [-8.17, 1.57, 33.74], [-9.14, 0.14, 32.39], [-11.09, 0.4, 31.74], [-10.12, 5.21, 31.16], [-6.69, 0.6, 40.92], [-5.65, 2.17, 40.04], [-7.58, 5.75, 39.37], [-5.52, 2.37, 38.01], [-7.45, 5.94, 37.24], [-6.39, 1.04, 36.54], [-7.3, 6.15, 35.18], [-6.24, 1.26, 34.48], [-5.17, 2.86, 33.74], [-6.12, 1.37, 32.38], [-8.03, 1.74, 31.66], [-7.08, 0.02, 31.0]], "largest_force_eV_per_A": 0.028}, "notes_on_the_results": {"warnings": ["The Fermi level has reached r²SCAN's own conduction band, whose carriers hold it back, so the barriers are less sure. The edges are read just behind the relaxed atoms."]}, "run_times": ["structure search with the learned potential PET-MAD and D3 (216 atoms): 211 s on 16 vCPUs (Intel Xeon).", "r²SCAN+rVV10 potentials and edges of a bulk crystal in our DFT code (3 atoms): 3 s on 16 vCPUs (AMD EPYC).", "HSE06 band edges of a bulk crystal in our DFT code (3 atoms): 6 s on 16 vCPUs (AMD EPYC).", "r²SCAN+rVV10 relaxation of a slab in our DFT code, 3 runs (96 to 216 atoms): 100 to 1,170 s each on 16 vCPUs (AMD EPYC).", "r²SCAN+rVV10 single point of a slab in our DFT code (216 atoms): 336 s on 60 vCPUs (AMD EPYC).", "r²SCAN+rVV10 single point of a slab in our DFT code, 2 runs (96 to 120 atoms): 42 to 266 s each on 16 vCPUs (AMD EPYC, Intel Xeon).", "r²SCAN+rVV10 single point of a slab in our DFT code, with no result as it stopped with an error, 2 runs: 600 to 674 s each on 16 vCPUs (AMD EPYC, Intel Xeon)."]}